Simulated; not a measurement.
{"formula": "La4NiGa12", "space_group": "Im-3m", "property": "orbital make-up of the electronic states", "method": {"name": "r²SCAN, with Löwdin's projections of the states", "program": "our DFT code", "known_error": "In our tests on 61 crystals, our DFT code and VASP agreed within 0.05 eV on a centre and 1 point on a share nine times in ten, but another choice of orbitals often changes a share by 10 to 60% of itself, and typically moves a centre by 0.1 eV, or by 0.3 for an early metal's d and 0.7 for a metal's p."}, "notes": ["Our DFT code projects the states on free atoms' orbitals, made orthogonal by Löwdin's method, and our own script averages over energy, so counts and shares are approximate.", "A shell's centre is the mean energy of the middle 80% of its filled states, over all its element's atoms, and its marks are the means around their 10% and 90% points. Its count includes its share of the bonds, so a formally empty shell has one too.", "Energies are from the Fermi level, and states are counted down to −12 eV, or −17 for La 5d, Ga 4s and Ga 4p. A shell may have gaps between its marks, so its centre is a mean and needn't be a level. Weight in a distant band can pull a mark far out, and the centre too.", "Densities of states are of both spins, and are converged to about 5%, except beside narrow peaks and in dips. Those at the Fermi level are averaged over about 0.1 eV, so beside a steep edge they take in its tail.", "The rest of the states lies in shells that aren't named, such as most elements' outer s, or in no orbital, as between the atoms. Most metals' empty p shells aren't projected on, so their neighbours' counts and shares take in part of that weight.", "The d shell of La is wide enough to take in part of the neighbours' states, so its weight in the filled states and at the Fermi level can be too high.", "The f shell of La is empty in the free atom, so its count is mixed in from other states, and its weight in the filled states and at the Fermi level depends much on the projection."], "values": {"filled_shells": {"La 5d": {"electrons_per_atom": 2.5, "centre_eV": -2.51, "lower_mark_eV": -6.5, "upper_mark_eV": -0.5}, "La 4f": {"electrons_per_atom": 0.2, "centre_eV": -1.48, "lower_mark_eV": -4.8, "upper_mark_eV": -0.2}, "Ni 3d": {"electrons_per_atom": 8.8, "centre_eV": -1.83, "lower_mark_eV": -2.6, "upper_mark_eV": -1.0}, "Ga 4s": {"electrons_per_atom": 1.1, "centre_eV": -5.85, "lower_mark_eV": -8.7, "upper_mark_eV": -2.7}, "Ga 4p": {"electrons_per_atom": 1.9, "centre_eV": -2.93, "lower_mark_eV": -9.8, "upper_mark_eV": -0.6}}, "states_at_the_fermi_level_per_eV_per_atom": 0.21, "mean_states_per_eV_per_atom_in_ranges_from_the_fermi_level": {"−1.5 to 0 eV": 0.61, "−0.3 to 0 eV": 0.3, "0 to 0.3 eV": 0.3, "0 to 1.5 eV": 0.42}, "shares_at_the_fermi_level_percent": {"Ga 4p": 45, "La 5d": 25, "Ga 4s": 14, "La 4f": 7, "Ni 3d": 6, "the rest": 3}, "states_at_the_fermi_level_per_eV_per_atom_of_its_element": {"La 5d": 0.23, "La 4f": 0.063, "Ni 3d": 0.2, "Ga 4s": 0.041, "Ga 4p": 0.14}}, "structure": {"cell": {"a": 8.861}, "sites": [["La", "8c", 0.25, 0.25, 0.25], ["Ni", "2a", 0, 0, 0], ["Ga", "12d", 0.25, 0, 0.5], ["Ga", "12e", 0.2909, 0, 0]], "relaxed_in": "r²SCAN", "starting_structure": "a guess, made by putting other elements into another crystal's structure, and relaxing or resizing it with learned potentials"}, "ground_state": {"method": "r²SCAN", "program": "our DFT code", "energy_above_hull_meV_per_atom": 137, "magnetic_order": "none"}, "notes_on_the_results": {"notes": ["Within 1.5 eV of the Fermi level the density of states, per eV and atom and averaged over about 0.1 eV, is highest (0.98) at −1.40 eV. It stays above half of that from −2.38 to −0.38 eV, which reaches beyond those 1.5 eV. Within 1.5 eV of the Fermi level it is lowest (0.21) at the Fermi level."]}, "run_times": {"this_property": ["Our DFT code, r²SCAN single point with density of states (17 atoms, 6×6×6 k-mesh, 11×11×11 k-mesh for the density of states): 43 s on 16 vCPUs (Intel Xeon)."]}}